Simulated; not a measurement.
{"material": "Pm-3m HoMg(100) on I4/mmm BaO₂(001)", "family": "metals on semiconductors and insulators", "design": {"substrate": "BaO2", "film": "HoMg", "fit": 1}, "method": "One abrupt interface between two stoichiometric slabs in vacuum, at 0 K, with the film strained to the substrate. Indices are on the axes of each space group's standard setting. Each crystal was relaxed beforehand in r²SCAN+rVV10 in VASP. The learned potential PET-MAD ranked its faces and endings, and with D3 chose the arrangement, and but for magnetic metals and some other magnets set the film's thinning and inner displacements and each slab's far face, which DFT holds as they are. r²SCAN+rVV10 in our DFT code (PAW, 480 eV, dipole correction) relaxed up to 6 Å on each side of the interface, and the same atoms of each slab alone, for up to three pairs of endings. The values are those of the pair with the highest work of separation less the cost of its two cuts, which is the potential's less what the bare slabs gain in DFT. Band edges are those of the unstrained bulk crystals in HSE06, plus any spin–orbit shift from r²SCAN in VASP, lined up by the atoms' potentials in each slab's middle, and followed to the interface along any field there.", "check_against_measurements": {"summary": "The barriers were compared with published measurements on 249 pairs, whatever face was measured and with a pair's two barriers related by its measured gap, and were 0.45 eV off for electrons and 0.53 for holes (root mean square), with the largest misses on wide gaps. Their differences between two substrates under one metal beat predicting none, though for electrons only narrowly without the gaps of over 5 eV, but those between two metals on one substrate didn't: they were 0.44 eV off against 0.38, though 70% of those measured at 0.2 eV or more had the right sign. The works were compared with those of 62 pairs, mostly from liquid drops on ceramics or glass and then raised by 28% (the median by which the solid metals' calculated surface energies exceed their liquids' measured surface tensions), and were 0.76 J/m² too high on average, most of all on nitrides, SiC and diamond, and their differences were worse than predicting none (1.04 against 0.54 J/m²). The dipole is unchecked. Where two metals' barriers were calculated to differ by 0.65 eV or more, the measured difference was typically a third of that, so a ranking of metals is the calculation's, and may not hold in real contacts. The 25 electron barriers that were calculated at 0.6 eV or less, with 1.5 eV or more for holes, were 0.5 eV too low on average. About a fifth of the library was added after this comparison: most of its magnets, ordered alloys and semimetals, every crystal of over 24 atoms, and those with Pr, Nd or a noble gas. Eleven electron barriers with those metals, seven of them Cr's, were then 0.77 eV off, or 0.43 without Cr on BN, which was 2.2 eV too low. Three more were stopped unfinished.", "properties": {"electron barrier": {"bar": "missed, with an error in a change of substrate of 0.63 eV, against a bar of 0.40 and 1.31 for predicting no change", "least_change_taken_as_resolved": "0.65 eV"}, "hole barrier": {"bar": "missed, with an error in a change of substrate of 0.80 eV, against a bar of 0.40 and 1.71 for predicting no change", "least_change_taken_as_resolved": "0.8 eV"}}, "failed": {"a barrier's change between two metals on one substrate": "an error of 0.44 eV, against a bar of 0.40 and 0.38 for predicting no change", "work of separation": "an error in a change of 1.04 J/m², against a bar of 0.45 and 0.54 for predicting no change"}}, "known_limit": "Against measurements of liquid metals on crystals with a gap, this method's works of separation did worse than predicting no change. They are those of ideal, clean faces, and can be many times the measured ones, above all on diamond, SiC and nitrides. Where our DFT code holds a lanthanide's 4f shell in the core, it uses pslibrary's PAW files with an added f projector. That projector was set by agreement with VASP, so a repeat in VASP isn't wholly independent. Our DFT code often warns that a k-mesh, which is shifted off Γ, lacks the crystal's symmetry. For 107 bulk crystals with that warning, the HSE06 gaps were within 0.1 eV of VASP's. Its effect on the slabs is untested.", "warnings": ["The 4f electrons of Ho are held in the core, as for a trivalent atom, by pslibrary's PAW files with an added f projector that was set by agreement with VASP.", "Nothing tests how far the two crystals would react in time, or whether this interface could be grown. Other faces, endings or oxygen contents can give very different values."], "caution": "Some of these results are doubtful; see the notes after them.", "substrate": {"formula": "BaO2", "space_group": "I4/mmm", "lattice_lengths_A": [3.79, 3.79, 6.813], "face": "(001)", "cells_in_the_ending": 1, "outer_planes_before_relaxing": "O, Ba at 0.7 Å, O at 1.5 Å", "on_the_relaxed_bare_face": "each element's outermost atom lies at a depth of 0.0 Å for O and 0.8 Å for Ba", "hse06_gap_eV": 3.86, "r2scan_rvv10_gap_without_spin_orbit_coupling_eV": 2.68, "spin_orbit_coupling_included": true, "bare_ionisation_energy_eV": 5.54, "bare_electron_affinity_eV": 1.68}, "film": {"formula": "HoMg", "space_group": "Pm-3m", "lattice_lengths_A": [3.764, 3.764, 3.764], "face": "(100)", "cells_in_the_ending": 1, "outer_planes_before_relaxing": "Ho, Mg at 1.9 Å", "on_the_relaxed_bare_face": "each element's outermost atom lies at a depth of 0.0 Å for Ho and 1.8 Å for Mg", "note": "The lattice lengths are the unstrained crystal's, and the bare levels the strained film's.", "bare_work_function_eV": 3.03}, "fit": "1 cell of HoMg(100) on 1 of BaO₂(001), with [001] along [100], in 14.4 Å² and 26 atoms; the film is strained by +0.7% and +0.7% in the plane and −0.8% along its normal", "values": {"electron_barrier_eV": -0.5, "hole_barrier_eV": 4.36, "work_of_separation_J_per_m2": 7.35, "shortest_distance_across_A": 2.18, "interface_dipole_eV": 1.85}, "standard_errors": {"electron_barrier_eV": 0.5, "hole_barrier_eV": 0.5, "interface_dipole_eV": 0.5}, "definitions": {"electron_barrier_eV": "The substrate's conduction edge less the Fermi level.", "hole_barrier_eV": "The Fermi level less the substrate's valence edge.", "work_of_separation_J_per_m2": "The energy to part the interface into two relaxed slabs, with the film still strained.", "shortest_distance_across_A": "The shortest distance between an atom of the substrate and one of the film.", "interface_dipole_eV": "How far joining raises the film's levels against the substrate's, from where a common vacuum level puts them.", "standard_errors": "Rough allowances for tied endings, a field in a slab, charge in r²SCAN's bands or a semimetal's gap on the k-mesh. They aren't statistical, and leave out the method's own error."}, "search": ["the learned potential PET-MAD, with D3's dispersion, relaxed 32 placings of 2 pairs of endings, and has a work of separation of 7.72 J/m² for this one", "BaO₂ ends, before relaxing and in one cell of its face, in O, Ba at 0.7 Å, O at 1.5 Å", "HoMg ends, before relaxing and in one cell of its face, in Ho, Mg at 1.9 Å", "the potential has no spin, and was given Y in place of Ho"], "other_endings": ["in the same DFT with HoMg ending in Mg, Ho at 1.9 Å, which ranks 0.76 J/m² behind: electron barrier 0.17 eV, hole barrier 3.69 eV, dipole +1.73 eV and work of separation 6.60 J/m², with a bare work function of 3.59 eV for HoMg and Mg–O nearest across (its joined cell's furthest atom, of O, moved 2.53 Å; less sure, for charge in r²SCAN's own bands, a rearranged joined cell and the start of a reaction or of mixing)"], "bonding": "shortest distance across 2.18 Å (Mg–O, the film's atom first); contacts within 1.17 times their covalent radii and 0.7 Å of both atoms' shortest: Mg–O 7.0 per nm² at 2.18 Å, Ho–O 20.9 per nm² at 2.20–2.23 Å", "structure": {"cell_A": [[3.79, 0.0, 0.0], [0.0, 3.79, 0.0], [0.0, 0.0, 48.0]], "symbols": "O Ba O O Ba O O Ba O O Ba O O Ba O O Ba O Mg Ho Mg Ho Mg Ho Mg Ho", "substrate_atoms": 18, "positions_from_the_learned_potential_A": [[3.79, 3.78, 7.06], [1.89, 1.88, 7.82], [3.78, 3.78, 8.55], [1.89, 1.9, 10.46], [3.79, 3.78, 11.2], [1.9, 1.9, 11.94], [3.79, 3.79, 13.85], [1.9, 1.9, 14.6], [0.0, 0.0, 15.34], [1.9, 1.9, 17.26], [0.0, 0.0, 18.0], [1.9, 1.9, 18.75], [3.79, 3.79, 20.67], [1.9, 1.89, 21.22], [0.01, 3.79, 22.18], [1.91, 1.93, 25.33], [0.01, 3.77, 24.75], [0.01, 0.38, 27.37], [0.02, 3.76, 40.94], [1.91, 1.87, 38.99], [0.02, 3.76, 37.07], [1.92, 1.87, 35.2], [0.02, 3.76, 33.33], [1.91, 1.87, 31.43], [0.02, 3.71, 29.52], [1.91, 1.61, 27.49]], "relaxed_positions_A": [[3.79, 3.78, 7.06], [1.89, 1.88, 7.82], [3.78, 3.78, 8.55], [1.89, 1.9, 10.46], [3.79, 3.78, 11.2], [1.9, 1.9, 11.94], [3.79, 3.79, 13.85], [1.9, 1.9, 14.6], [0.0, 0.0, 15.34], [1.9, 1.9, 17.26], [0.0, 0.0, 18.0], [1.9, 1.9, 18.75], [3.79, 3.79, 20.67], [1.9, 1.89, 21.28], [0.0, 3.79, 22.15], [1.91, 1.91, 25.33], [0.01, 3.77, 24.77], [0.01, 0.4, 27.3], [0.01, 3.78, 40.76], [1.91, 1.88, 38.8], [0.02, 3.78, 36.89], [1.91, 1.88, 35.02], [0.01, 3.78, 33.15], [1.91, 1.88, 31.29], [0.01, 3.7, 29.41], [1.91, 1.56, 27.5]], "largest_force_eV_per_A": 0.019}, "notes_on_the_results": {"warnings": ["The Fermi level has reached r²SCAN's own conduction band, whose carriers hold it back, so the barriers are less sure. The edges are read just behind the relaxed atoms.", "A negative barrier's size isn't reliable, since the edges were corrected after the charge had settled, and the k-mesh misses the band's extremum. It means that there is little or no barrier, and that the other is about the gap.", "The joined cell has rearranged, moving an atom of O in BaO₂ by 3.5 Å, and another search could end elsewhere.", "The crystals have begun to react or mix, and the values include that. These atoms have lost at least half of their shortest bonds to their own crystal, and are bonded to the other: 1 O of BaO₂ (from O to Ho) and 1 O of BaO₂ (from O to Mg)."]}, "run_times": ["structure search with the learned potential PET-MAD and D3 (26 atoms): 112 s on 16 vCPUs (AMD EPYC).", "r²SCAN+rVV10 potentials and edges of a bulk crystal in our DFT code (3 atoms): 4 s on 16 vCPUs (Intel Xeon).", "HSE06 band edges of a bulk crystal in our DFT code (3 atoms): 8 s on 16 vCPUs (AMD EPYC).", "r²SCAN+rVV10 relaxation of a slab in our DFT code, 5 runs (8 to 26 atoms): 12 to 52 s each on 16 vCPUs (AMD EPYC).", "r²SCAN+rVV10 single point of a slab in our DFT code, 5 runs (8 to 26 atoms): 8 to 63 s each on 16 vCPUs (AMD EPYC, Intel Xeon)."]}